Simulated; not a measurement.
{"formula": "Ba3Ge4P6", "space_group": "P2_1/m", "property": "effective masses", "method": {"name": "r²SCAN+rVV10 without spin–orbit coupling or phonons, as the bare bands' conductivity masses, averaged over each edge's carriers at 300 K", "program": "The DFT code and BoltzTraP2 26.3.1", "known_error": "In our tests against HSE06 with spin–orbit coupling, r²SCAN's mean masses were 8% off for the electrons of 12 semiconductors and 13% off for the holes of nine, which were mostly too light."}, "notes": ["A carrier's mass is the harmonic mean over directions.", "The distance to the next band is the least at one k-point, among the states within 0.1 eV of the edge.", "Coordinates of k are in the reciprocal axes of the conventional cell."], "caution": "The crystal's structure or ground state is in some doubt; see the notes after the results.", "structure": {"cell": {"a": 7.689, "b": 7.358, "c": 11.734, "beta": 99.46}, "sites": [["Ba", "2e", 0.0029, 0.25, 0.0135], ["Ba", "2e", 0.4131, 0.25, 0.6491], ["Ba", "2e", 0.9072, 0.25, 0.6364], ["Ge", "2e", 0.3203, 0.25, 0.301], ["Ge", "2e", 0.8303, 0.25, 0.3018], ["Ge", "4f", 0.4763, 0.5745, 0.9063], ["P", "2e", 0.1068, 0.25, 0.4228], ["P", "2e", 0.6035, 0.25, 0.4187], ["P", "4f", 0.197, 0.007, 0.816], ["P", "4f", 0.2888, 0.5067, 0.1832]], "relaxed_in": "r²SCAN+rVV10", "starting_structure": "a guess, made by putting other elements into another crystal's structure, and relaxing or resizing it with learned potentials"}, "values": {"electron_mass_mₑ": 0.4, "electron_masses_by_direction_mₑ": {"along a": 0.16, "normal to the ab plane": 1.2, "along b": 1.9}, "electron_density_of_states_mass_mₑ": 1.1, "effective_density_of_conduction_states_at_300_K_per_cm3": 3e+19, "conduction_bottom_at": "zone-boundary point k = (0, 0, 0.5)", "distance_to_the_next_conduction_band_eV": 0.0, "hole_mass_mₑ": 0.66, "hole_masses_by_direction_mₑ": {"along b": 0.45, "at 4° from c": 0.75, "at 4° from the normal to the bc plane": 0.99}, "hole_density_of_states_mass_mₑ": 0.65, "effective_density_of_valence_states_at_300_K_per_cm3": 1.3e+19, "valence_top_at": "zone-boundary point k = (0, 0, 0.5)", "distance_to_the_next_valence_band_eV": 0.23}, "ground_state": {"method": "r²SCAN+rVV10", "program": "dft", "energy_above_hull_meV_per_atom": 13, "magnetic_order": "none"}, "notes_on_the_results": {"notes": ["The remaining notes are on the crystal's structure and ground state.", "At its size, the gap in r²SCAN+rVV10 is typically 20 to 40% too narrow, by our tests, and can be under half the real one."]}, "run_times": {"this_property": ["r²SCAN+rVV10 single point with band energies, 6 runs (26 atoms, 36 k-points): from 14 s (bands at 32 k-points) to 55 s (bands at 320 k-points) on 16 vCPUs (AMD EPYC), summing to 4.2 min.", "BoltzTraP2, band interpolation and Boltzmann transport (26 atoms, 5 bands, 689 irreducible k-points): 17 s on 4 vCPUs (AMD EPYC).", "Together these used 68 vCPU-minutes."]}}